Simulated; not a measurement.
{"material": "Im-3m W(110) on F-43m ZrCoBi(110)", "family": "metals on semiconductors and insulators", "design": {"substrate": "ZrCoBi", "film": "W", "fit": 1}, "method": "One abrupt interface between two stoichiometric slabs in vacuum, at 0 K, with the film strained to the substrate. Indices are on the axes of each space group's standard setting. Each crystal was relaxed beforehand in r²SCAN+rVV10 in VASP. The learned potential PET-MAD ranked its faces and endings, and with D3 chose the arrangement, and but for magnetic metals and some other magnets set the film's thinning and inner displacements and each slab's far face, which DFT holds as they are. r²SCAN+rVV10 in our DFT code (PAW, 480 eV, dipole correction) relaxed up to 6 Å on each side of the interface, and the same atoms of each slab alone, for up to three pairs of endings. The values are those of the pair with the highest work of separation less the cost of its two cuts, which is the potential's less what the bare slabs gain in DFT. Band edges are those of the unstrained bulk crystals in HSE06, plus any spin–orbit shift from r²SCAN in VASP, lined up by the atoms' potentials in each slab's middle, and followed to the interface along any field there.", "check_against_measurements": {"summary": "The barriers were compared with published measurements on 249 pairs, whatever face was measured and with a pair's two barriers related by its measured gap, and were 0.45 eV off for electrons and 0.53 for holes (root mean square), with the largest misses on wide gaps. Their differences between two substrates under one metal beat predicting none, though for electrons only narrowly without the gaps of over 5 eV, but those between two metals on one substrate didn't: they were 0.44 eV off against 0.38, though 70% of those measured at 0.2 eV or more had the right sign. The works were compared with those of 62 pairs, mostly from liquid drops on ceramics or glass and then raised by 28% (the median by which the solid metals' calculated surface energies exceed their liquids' measured surface tensions), and were 0.76 J/m² too high on average, most of all on nitrides, SiC and diamond, and their differences were worse than predicting none (1.04 against 0.54 J/m²). The dipole is unchecked. Where two metals' barriers were calculated to differ by 0.65 eV or more, the measured difference was typically a third of that, so a ranking of metals is the calculation's, and may not hold in real contacts. The 25 electron barriers that were calculated at 0.6 eV or less, with 1.5 eV or more for holes, were 0.5 eV too low on average. About a fifth of the library was added after this comparison: most of its magnets, ordered alloys and semimetals, every crystal of over 24 atoms, and those with Pr, Nd or a noble gas. Eleven electron barriers with those metals, seven of them Cr's, were then 0.77 eV off, or 0.43 without Cr on BN, which was 2.2 eV too low. Three more were stopped unfinished.", "properties": {"electron barrier": {"bar": "missed, with an error in a change of substrate of 0.63 eV, against a bar of 0.40 and 1.31 for predicting no change", "least_change_taken_as_resolved": "0.65 eV"}, "hole barrier": {"bar": "missed, with an error in a change of substrate of 0.80 eV, against a bar of 0.40 and 1.71 for predicting no change", "least_change_taken_as_resolved": "0.8 eV"}}, "failed": {"a barrier's change between two metals on one substrate": "an error of 0.44 eV, against a bar of 0.40 and 0.38 for predicting no change", "work of separation": "an error in a change of 1.04 J/m², against a bar of 0.45 and 0.54 for predicting no change"}}, "warnings": ["Nothing tests how far the two crystals would react in time, or whether this interface could be grown. Other faces, endings or oxygen contents can give very different values."], "caution": "Some of these results are doubtful; see the notes after them.", "substrate": {"formula": "ZrCoBi", "space_group": "F-43m", "lattice_lengths_A": [6.167, 6.167, 6.167], "face": "(110)", "cells_in_the_ending": 1, "outer_planes_before_relaxing": "ZrCoBi, ZrCoBi at 2.2 Å", "on_the_relaxed_bare_face": "each element's outermost atom lies at a depth of 0.0 Å for Bi, 0.4 Å for Zr and 0.5 Å for Co", "hse06_gap_eV": 1.3, "r2scan_rvv10_gap_without_spin_orbit_coupling_eV": 1.14, "spin_orbit_coupling_included": true, "bare_ionisation_energy_eV": 4.5, "bare_electron_affinity_eV": 3.2}, "film": {"formula": "W", "space_group": "Im-3m", "lattice_lengths_A": [3.159, 3.159, 3.159], "face": "(110)", "cells_in_the_ending": 1, "outer_planes_before_relaxing": "W, W at 2.2 Å", "note": "The lattice lengths are the unstrained crystal's, and the bare levels the strained film's.", "bare_work_function_eV": 5.09}, "fit": "4 cells of W(110) on 1 of ZrCoBi(110), with [1-10] along [1-10], in 26.9 Å² and 57 atoms; the film is strained by −2.4% and −2.4% in the plane and +2.0% along its normal", "values": {"electron_barrier_eV": 0.13, "hole_barrier_eV": 1.17, "work_of_separation_J_per_m2": 4.15, "shortest_distance_across_A": 2.54, "interface_dipole_eV": 1.76}, "standard_errors": {}, "definitions": {"electron_barrier_eV": "The substrate's conduction edge less the Fermi level.", "hole_barrier_eV": "The Fermi level less the substrate's valence edge.", "work_of_separation_J_per_m2": "The energy to part the interface into two relaxed slabs, with the film still strained.", "shortest_distance_across_A": "The shortest distance between an atom of the substrate and one of the film.", "interface_dipole_eV": "How far joining raises the film's levels against the substrate's, from where a common vacuum level puts them."}, "search": ["the learned potential PET-MAD, with D3's dispersion, relaxed 32 placings, and has a work of separation of 4.24 J/m² for this one", "ZrCoBi ends, before relaxing and in one cell of its face, in ZrCoBi, ZrCoBi at 2.2 Å"], "other_endings": [], "bonding": "shortest distance across 2.54 Å (W–Co, the film's atom first); contacts within 1.17 times their covalent radii and 0.7 Å of both atoms' shortest: W–Co 14.9 per nm² at 2.54–3.04 Å, W–Zr 14.9 per nm² at 2.82–3.20 Å, W–Bi 14.9 per nm² at 2.86–3.22 Å", "structure": {"cell_A": [[4.361, 0.0, 0.0], [0.0, 6.167, 0.0], [0.0, 0.0, 50.4]], "symbols": "Zr Co Bi Zr Co Bi Zr Co Bi Zr Co Bi Zr Co Bi Zr Co Bi Zr Co Bi Zr Co Bi Zr Co Bi Zr Co Bi Zr Co Bi W W W W W W W W W W W W W W W W W W W W W W W W", "substrate_atoms": 33, "positions_from_the_learned_potential_A": [[4.36, 6.14, 7.76], [2.18, 4.61, 7.82], [4.36, 3.04, 7.38], [2.18, 3.11, 9.71], [4.36, 1.5, 9.76], [2.18, 0.03, 9.86], [0.0, 6.15, 11.99], [2.18, 4.62, 11.99], [4.36, 3.07, 11.94], [2.18, 3.08, 14.14], [0.0, 1.54, 14.14], [2.18, 0.0, 14.14], [0.0, 6.17, 16.32], [2.18, 4.63, 16.32], [0.0, 3.08, 16.32], [2.18, 3.08, 18.5], [0.0, 1.54, 18.5], [2.18, 0.0, 18.5], [0.0, 0.0, 20.68], [2.18, 4.63, 20.68], [0.0, 3.08, 20.68], [2.18, 3.08, 22.86], [0.0, 1.54, 22.86], [2.18, 0.0, 22.86], [0.0, 0.02, 25.04], [2.18, 4.63, 25.05], [4.36, 3.11, 25.0], [2.18, 3.07, 27.15], [0.0, 1.56, 27.14], [2.18, 6.14, 27.24], [0.0, 0.04, 29.38], [2.18, 4.64, 29.64], [4.36, 3.07, 29.31], [2.18, 4.69, 43.02], [2.18, 3.15, 40.82], [2.18, 4.69, 38.55], [2.18, 3.15, 36.27], [2.18, 4.68, 33.99], [2.18, 3.14, 31.71], [0.0, 0.06, 43.02], [0.0, 4.69, 40.82], [0.0, 0.07, 38.55], [0.0, 4.69, 36.28], [0.0, 0.05, 34.02], [0.0, 4.69, 31.76], [2.18, 1.61, 43.02], [2.18, 0.07, 40.82], [2.18, 1.61, 38.55], [2.18, 0.06, 36.27], [2.18, 1.6, 34.01], [2.18, 0.07, 31.73], [0.0, 3.15, 43.02], [0.0, 1.61, 40.82], [0.0, 3.15, 38.55], [0.0, 1.61, 36.28], [0.0, 3.15, 33.99], [0.0, 1.59, 31.77]], "relaxed_positions_A": [[4.36, 6.14, 7.76], [2.18, 4.61, 7.82], [4.36, 3.04, 7.38], [2.18, 3.11, 9.71], [4.36, 1.5, 9.76], [2.18, 0.03, 9.86], [0.0, 6.15, 11.99], [2.18, 4.62, 11.99], [4.36, 3.07, 11.94], [2.18, 3.08, 14.14], [0.0, 1.54, 14.14], [2.18, 0.0, 14.14], [0.0, 6.17, 16.32], [2.18, 4.63, 16.32], [0.0, 3.08, 16.32], [2.18, 3.08, 18.5], [0.0, 1.54, 18.5], [2.18, 0.0, 18.5], [0.0, 0.0, 20.68], [2.18, 4.63, 20.68], [0.0, 3.08, 20.68], [2.18, 3.08, 22.86], [0.0, 1.54, 22.86], [2.18, 0.0, 22.86], [0.0, 0.02, 25.04], [2.18, 4.63, 25.06], [4.36, 3.1, 25.01], [2.18, 3.07, 27.17], [0.0, 1.56, 27.15], [2.18, 6.15, 27.26], [0.0, 0.04, 29.42], [2.18, 4.66, 29.68], [4.36, 3.07, 29.34], [2.18, 4.68, 43.05], [2.18, 3.14, 40.85], [2.18, 4.68, 38.58], [2.18, 3.14, 36.3], [2.18, 4.68, 34.02], [2.18, 3.13, 31.71], [-0.0, 0.06, 43.05], [0.0, 4.68, 40.85], [0.0, 0.06, 38.58], [0.0, 4.68, 36.31], [0.0, 0.05, 34.05], [0.0, 4.7, 31.8], [2.18, 1.6, 43.05], [2.18, 0.06, 40.85], [2.18, 1.6, 38.58], [2.18, 0.06, 36.31], [2.18, 1.6, 34.04], [2.18, 0.08, 31.76], [-0.0, 3.14, 43.05], [0.0, 1.6, 40.85], [0.0, 3.14, 38.58], [0.0, 1.6, 36.32], [0.0, 3.15, 34.01], [0.0, 1.6, 31.79]], "largest_force_eV_per_A": 0.019}, "notes_on_the_results": {"known_limit": "Against measurements of liquid metals on crystals with a gap, this method's works of separation did worse than predicting no change. They are those of ideal, clean faces, and can be many times the measured ones, above all on diamond, SiC and nitrides. Our DFT code often warns that a k-mesh, which is shifted off Γ, lacks the crystal's symmetry. For 107 bulk crystals with that warning, the HSE06 gaps were within 0.1 eV of VASP's. Its effect on the slabs is untested. ", "warnings": ["The slab of ZrCoBi carries a field, by which its levels are put 0.31 eV lower at the interface than in its middle. The values are less sure for that.", "Alone, the slab of ZrCoBi has states deep in its gap, as a face that isn't fully reconstructed does. Its bare levels, the dipole and the work may therefore be far from a real surface's, and so may the line-up where the crystals hardly bond."]}, "run_times": ["structure search with the learned potential PET-MAD and D3 (57 atoms): 68 s on 16 vCPUs (AMD EPYC).", "r²SCAN+rVV10 potentials and edges of a bulk crystal in our DFT code (3 atoms): 6 s on 16 vCPUs (AMD EPYC).", "HSE06 band edges of a bulk crystal in our DFT code (3 atoms): 12 s on 16 vCPUs (Intel Xeon).", "r²SCAN+rVV10 relaxation of a slab in our DFT code, 3 runs (24 to 57 atoms): 39 to 204 s each on 16 vCPUs (AMD EPYC, Intel Xeon).", "r²SCAN+rVV10 single point of a slab in our DFT code, 3 runs (24 to 57 atoms): 36 to 186 s each on 16 vCPUs (AMD EPYC, Intel Xeon)."]}